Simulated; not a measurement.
{"formula": "Sr2(Se2O5)(SeO3)", "space_group": "P-1", "property": "band gap", "method": {"name": "HSE06, without phonons or spin–orbit coupling, but for the values that name the coupling", "program": "dft"}, "notes": ["HSE06's band edges were sought on its k-mesh, at points where the ground state's bands lie at or near their edges, and where its own levels pointed to a narrower gap. So a place that symmetry doesn't fix is usually taken from those bands, and is only rough.", "Coordinates of k are in the reciprocal axes of the conventional cell."], "structure": {"cell": {"a": 5.728, "b": 8.623, "c": 9.164, "alpha": 93.7, "beta": 96.01, "gamma": 99.6}, "sites": [["Sr", "2i", 0.198, 0.329, 0.0341], ["Sr", "2i", 0.26, 0.5448, 0.6506], ["Se", "2i", 0.2006, 0.1726, 0.4141], ["Se", "2i", 0.2916, 0.9415, 0.8188], ["Se", "2i", 0.3341, 0.6853, 0.2425], ["O", "2i", 0.0251, 0.9737, 0.694], ["O", "2i", 0.043, 0.3055, 0.4743], ["O", "2i", 0.0595, 0.5757, 0.1817], ["O", "2i", 0.2004, 0.7576, 0.8633], ["O", "2i", 0.2598, 0.0606, 0.9601], ["O", "2i", 0.3463, 0.259, 0.2833], ["O", "2i", 0.41, 0.6264, 0.4103], ["O", "2i", 0.4939, 0.417, 0.8565]], "relaxed_in": "r²SCAN", "starting_structure": "a guess, made by putting other elements into another crystal's structure, and relaxing or resizing it with learned potentials"}, "values": {"band_gap_eV": 4.94, "gap_type": "indirect", "valence_top_at": "zone-boundary point k = (0.5, 0, −0.5)", "conduction_bottom_at": "near k = (−0.06, 0.2, 0.07)", "least_direct_gap_eV": 4.98, "least_direct_gap_at": "Γ", "band_gap_with_spin_orbit_eV": 4.94}, "ground_state": {"method": "r²SCAN", "program": "dft", "energy_above_hull_meV_per_atom": 3, "band_gap_eV": 3.96, "magnetic_order": "none"}, "notes_on_the_results": {"notes": ["Spin–orbit coupling doesn't change the gap in r²SCAN on this structure, and so is taken not to change HSE06's."], "on_the_method": {"known_error": "In our tests on crystals other than halides to which it gave 4 to 6 eV, HSE06 missed 14 measured band gaps by 0.4 eV on average, nearly always too narrow, and 28 edges of absorption by as much, either way."}}, "run_times": {"this_property": ["HSE06 single point with band energies (26 atoms, 12 k-points, bands at 6 k-points): 45 s on 16 vCPUs (AMD EPYC).", "r²SCAN+SOC single point with band energies (26 atoms, 24 k-points, with a search for the band edges over many further k-points): 40 s on 16 vCPUs (AMD EPYC).", "Together these used 23 vCPU-minutes.", "Of these, the runs added for a study of the band edges with spin–orbit coupling (methods run: r²SCAN+SOC) used 11 vCPU-minutes.", "A calculation may also rest on runs that weren't added for it."]}}